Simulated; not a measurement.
{"material": "Pm-3m LaSn₃(110) on Ia-3 La₂O₃(110)", "family": "metals on semiconductors and insulators", "design": {"substrate": "La2O3 Ia-3", "film": "LaSn3", "fit": 1}, "method": "One abrupt interface between two stoichiometric slabs in vacuum, at 0 K, with the film strained to the substrate. Indices are on the axes of each space group's standard setting. Each crystal was relaxed beforehand in r²SCAN+rVV10 in VASP. The learned potential PET-MAD ranked its faces and endings, and with D3 chose the arrangement, and but for magnetic metals and some other magnets set the film's thinning and inner displacements and each slab's far face, which DFT holds as they are. r²SCAN+rVV10 in our DFT code (PAW, 480 eV, dipole correction) relaxed up to 6 Å on each side of the interface, and the same atoms of each slab alone, for up to three pairs of endings. The values are those of the pair with the highest work of separation less the cost of its two cuts, which is the potential's less what the bare slabs gain in DFT. Band edges are those of the unstrained bulk crystals in HSE06, plus any spin–orbit shift from r²SCAN in VASP, lined up by the atoms' potentials in each slab's middle, and followed to the interface along any field there.", "check_against_measurements": {"summary": "The barriers were compared with published measurements on 249 pairs, whatever face was measured and with a pair's two barriers related by its measured gap, and were 0.45 eV off for electrons and 0.53 for holes (root mean square), with the largest misses on wide gaps. Their differences between two substrates under one metal beat predicting none, though for electrons only narrowly without the gaps of over 5 eV, but those between two metals on one substrate didn't: they were 0.44 eV off against 0.38, though 70% of those measured at 0.2 eV or more had the right sign. The works were compared with those of 62 pairs, mostly from liquid drops on ceramics or glass and then raised by 28% (the median by which the solid metals' calculated surface energies exceed their liquids' measured surface tensions), and were 0.76 J/m² too high on average, most of all on nitrides, SiC and diamond, and their differences were worse than predicting none (1.04 against 0.54 J/m²). The dipole is unchecked. Where two metals' barriers were calculated to differ by 0.65 eV or more, the measured difference was typically a third of that, so a ranking of metals is the calculation's, and may not hold in real contacts. The 25 electron barriers that were calculated at 0.6 eV or less, with 1.5 eV or more for holes, were 0.5 eV too low on average. About a fifth of the library was added after this comparison: most of its magnets, ordered alloys and semimetals, every crystal of over 24 atoms, and those with Pr, Nd or a noble gas. Eleven electron barriers with those metals, seven of them Cr's, were then 0.77 eV off, or 0.43 without Cr on BN, which was 2.2 eV too low. Three more were stopped unfinished.", "properties": {"electron barrier": {"bar": "missed, with an error in a change of substrate of 0.63 eV, against a bar of 0.40 and 1.31 for predicting no change", "least_change_taken_as_resolved": "0.65 eV"}, "hole barrier": {"bar": "missed, with an error in a change of substrate of 0.80 eV, against a bar of 0.40 and 1.71 for predicting no change", "least_change_taken_as_resolved": "0.8 eV"}}, "failed": {"a barrier's change between two metals on one substrate": "an error of 0.44 eV, against a bar of 0.40 and 0.38 for predicting no change", "work of separation": "an error in a change of 1.04 J/m², against a bar of 0.45 and 0.54 for predicting no change"}}, "known_limit": "Against measurements of liquid metals on crystals with a gap, this method's works of separation did worse than predicting no change. They are those of ideal, clean faces, and can be many times the measured ones, above all on diamond, SiC and nitrides.", "warnings": ["Only those faces of La₂O₃ that have small cells were tried, so it may have one of lower energy.", "Nothing tests how far the two crystals would react in time, or whether this interface could be grown. Other faces, endings or oxygen contents can give very different values."], "caution": "Some of these results are doubtful; see the notes after them.", "substrate": {"formula": "La2O3", "space_group": "Ia-3", "lattice_lengths_A": [11.335, 11.335, 11.335], "face": "(110)", "cells_in_the_ending": 1, "outer_planes_before_relaxing": "La₃O₄, LaO₂ at 0.4 Å, LaO₃ at 2.0 Å, La₃O₃ at 2.4 Å", "on_the_relaxed_bare_face": "each element's outermost atom lies at a depth of 0.0 Å for La and 0.0 Å for O", "hse06_gap_eV": 4.91, "r2scan_rvv10_gap_without_spin_orbit_coupling_eV": 3.78, "spin_orbit_coupling_included": true, "bare_ionisation_energy_eV": 5.04, "bare_electron_affinity_eV": 0.13}, "film": {"formula": "LaSn3", "space_group": "Pm-3m", "lattice_lengths_A": [4.781, 4.781, 4.781], "face": "(110)", "cells_in_the_ending": 1, "outer_planes_before_relaxing": "LaSn, Sn₂ at 1.7 Å", "on_the_relaxed_bare_face": "each element's outermost atom lies at a depth of 0.0 Å for Sn and 0.3 Å for La", "note": "The lattice lengths are the unstrained crystal's, and the bare levels the strained film's.", "bare_work_function_eV": 3.3}, "fit": "6 cells of LaSn₃(110) on 2 of La₂O₃(110), with [1-12] along [001], in 181.7 Å² and 296 atoms; the film is strained by −3.2% and −3.2% in the plane and +3.8% along its normal", "values": {"electron_barrier_eV": 1.32, "hole_barrier_eV": 3.59, "work_of_separation_J_per_m2": 0.95, "shortest_distance_across_A": 2.23, "interface_dipole_eV": 1.84}, "standard_errors": {}, "definitions": {"electron_barrier_eV": "The substrate's conduction edge less the Fermi level.", "hole_barrier_eV": "The Fermi level less the substrate's valence edge.", "work_of_separation_J_per_m2": "The energy to part the interface into two relaxed slabs, with the film still strained.", "shortest_distance_across_A": "The shortest distance between an atom of the substrate and one of the film.", "interface_dipole_eV": "How far joining raises the film's levels against the substrate's, from where a common vacuum level puts them."}, "search": ["the learned potential PET-MAD, with D3's dispersion, relaxed 128 placings of 6 pairs of endings, and has a work of separation of 0.93 J/m² for this one", "La₂O₃ ends, before relaxing and in one cell of its face, in La₃O₄, LaO₂ at 0.4 Å, LaO₃ at 2.0 Å, La₃O₃ at 2.4 Å", "LaSn₃ ends, before relaxing and in one cell of its face, in LaSn, Sn₂ at 1.7 Å"], "other_endings": ["in the same DFT with La₂O₃ ending in LaO₃, La₃O₃ at 0.4 Å, La₃O₄ at 2.2 Å, LaO₂ at 2.5 Å, which ranks 0.09 J/m² behind: electron barrier 0.90 eV, hole barrier 4.01 eV, dipole +2.15 eV and work of separation 0.87 J/m², with a bare ionisation energy of 5.17 eV for La₂O₃ and La–O nearest across (its joined cell's furthest atom, of O, moved 2.20 Å; less sure, for a rearranged joined cell)", "in the same DFT with LaSn₃ ending in Sn, LaSn at 1.7 Å (the cut goes through a plane of Sn₂, and leaves it partly filled, with Sn), which ranks 0.14 J/m² behind: electron barrier 1.63 eV, hole barrier 3.28 eV, dipole +2.36 eV and work of separation 0.83 J/m², with a bare work function of 4.13 eV for LaSn₃ and Sn–O nearest across (its joined cell's furthest atom, of Sn, moved 1.98 Å; less sure, for a rearranged joined cell)"], "bonding": "shortest distance across 2.23 Å (La–O, the film's atom first); contacts within 1.17 times their covalent radii and 0.7 Å of both atoms' shortest: La–O 3.9 per nm² at 2.23–2.64 Å, Sn–La 6.6 per nm² at 3.25–4.04 Å, La–La 0.6 per nm² at 3.29 Å", "structure": {"cell_A": [[6.544, 9.255, 0.0], [-13.088, 9.255, 0.0], [0.0, 0.0, 46.08]], "symbols": "O La O O La La O O La O La O O O La La O O O La O La O O La La O O La O La O O O La La O O O La O La O O La La O O La O La O O O La La O O O La O La O O La La O O La O La O O O La La O O O La O La O O La La O O La O La O O O La La O O O La O La O O La La O O La O La O O O La La O O O La O La O O La La O O La O La O O O La La O O O La O La O O La La O O La O La O O O La La O O O La O La O O La La O O La O La O O O La La O O O La O La O O La La O O La O La O O O La La O O O La Sn Sn La Sn Sn Sn La Sn Sn Sn La Sn Sn Sn La Sn Sn Sn La Sn Sn Sn La Sn Sn Sn La Sn Sn Sn La Sn Sn Sn La Sn Sn Sn La Sn Sn Sn La Sn Sn Sn La Sn Sn Sn La Sn Sn Sn La Sn Sn Sn La Sn Sn Sn La Sn Sn Sn La Sn Sn Sn La Sn Sn Sn La Sn Sn Sn La Sn Sn Sn La Sn Sn Sn La Sn Sn Sn La Sn Sn Sn La Sn", "substrate_atoms": 200, "positions_from_the_learned_potential_A": [[0.89, 4.56, 6.69], [-8.38, 9.53, 6.75], [-8.99, 11.76, 6.76], [-5.97, 15.66, 6.89], [1.66, 2.4, 6.98], [-8.14, 16.24, 6.95], [2.65, 7.5, 6.97], [-3.93, 11.38, 7.23], [-1.37, 4.48, 7.14], [-10.52, 9.3, 7.3], [1.82, 5.77, 8.47], [5.63, 8.33, 8.63], [-7.46, 10.19, 8.72], [-8.76, 14.92, 8.67], [-8.34, 12.53, 8.85], [-1.8, 7.83, 8.76], [-5.96, 12.87, 8.95], [2.26, 3.37, 9.0], [-0.55, 5.78, 8.95], [-5.06, 10.57, 9.06], [-0.79, 9.17, 10.55], [4.72, 7.08, 10.65], [2.24, 6.9, 10.61], [-0.53, 2.46, 10.77], [-1.62, 4.64, 10.85], [-8.19, 9.26, 10.85], [-5.99, 16.07, 10.9], [-8.78, 11.61, 11.06], [-11.26, 11.44, 11.06], [-5.75, 9.31, 11.14], [-1.45, 7.97, 12.6], [-5.99, 12.71, 12.67], [-8.77, 15.2, 12.69], [-0.55, 5.64, 12.76], [1.82, 6.05, 12.83], [-4.72, 10.68, 12.83], [2.23, 3.67, 12.9], [0.9, 8.36, 12.97], [-12.19, 10.16, 12.99], [-8.37, 12.86, 13.06], [4.17, 9.25, 14.53], [-5.09, 14.01, 14.61], [-2.49, 7.17, 14.62], [-9.03, 11.27, 14.74], [4.91, 6.94, 14.83], [1.64, 2.31, 14.83], [-0.78, 2.61, 14.92], [2.49, 6.72, 15.05], [1.82, 9.12, 15.06], [-7.44, 13.89, 15.13], [-4.72, 10.28, 16.61], [2.38, 3.73, 16.68], [-0.9, 5.52, 16.7], [-12.05, 10.21, 16.77], [-1.82, 7.83, 16.84], [-8.37, 12.46, 16.84], [0.55, 8.24, 16.91], [5.5, 7.94, 16.98], [-7.1, 10.42, 17.0], [1.45, 5.92, 17.07], [-7.33, 13.81, 18.54], [1.45, 2.45, 18.61], [-4.31, 11.53, 18.63], [2.72, 7.07, 18.75], [-8.18, 9.25, 18.84], [-1.64, 4.63, 18.84], [-9.26, 11.44, 18.93], [-2.23, 6.98, 19.05], [-7.99, 16.06, 19.07], [0.78, 4.7, 19.14], [-7.97, 12.62, 20.74], [0.49, 8.03, 20.65], [0.97, 1.42, 20.75], [-7.11, 10.25, 20.82], [-4.75, 10.6, 20.74], [1.83, 6.01, 20.78], [5.55, 8.25, 21.0], [-5.54, 12.91, 20.86], [-8.95, 14.77, 20.91], [-1.86, 8.13, 21.12], [0.77, 4.71, 22.57], [-8.38, 9.35, 22.66], [-9.3, 11.76, 22.57], [-5.41, 16.02, 22.74], [1.51, 2.4, 22.89], [-8.02, 15.88, 22.85], [2.62, 7.25, 22.82], [-4.07, 11.38, 22.92], [-1.53, 4.43, 23.29], [-10.79, 9.39, 23.12], [1.69, 5.97, 24.48], [-7.22, 17.19, 24.85], [-7.13, 10.59, 24.18], [-8.96, 14.88, 24.99], [-8.51, 12.54, 24.62], [-1.95, 7.74, 24.94], [-7.2, 13.66, 23.07], [2.02, 3.7, 25.13], [-0.59, 5.92, 24.8], [-5.06, 10.73, 24.81], [-2.38, 13.82, 6.69], [1.44, 9.53, 6.75], [0.83, 11.76, 6.76], [-2.7, 6.4, 6.89], [-1.61, 11.65, 6.98], [-4.87, 6.99, 6.95], [-7.16, 7.5, 6.97], [-0.66, 2.12, 7.23], [-4.64, 13.73, 7.14], [-0.7, 9.3, 7.3], [-8.0, 5.77, 8.47], [-4.19, 8.33, 8.63], [2.36, 10.19, 8.72], [-5.49, 5.66, 8.67], [1.48, 12.53, 8.85], [-5.07, 17.08, 8.76], [-2.69, 3.61, 8.95], [-1.01, 12.62, 9.0], [-3.82, 15.03, 8.95], [-1.79, 1.32, 9.06], [-10.6, 9.17, 10.55], [-5.09, 7.08, 10.65], [-7.58, 6.9, 10.61], [-3.8, 11.71, 10.77], [-4.89, 13.89, 10.85], [1.63, 9.26, 10.85], [-2.72, 6.81, 10.9], [1.04, 11.61, 11.06], [-1.45, 11.44, 11.06], [4.07, 9.31, 11.14], [-11.27, 7.97, 12.6], [-2.72, 3.46, 12.67], [-5.5, 5.95, 12.69], [-3.82, 14.9, 12.76], [-7.99, 6.05, 12.83], [-1.45, 1.42, 12.83], [-1.04, 12.93, 12.9], [-8.92, 8.36, 12.97], [-2.38, 10.16, 12.99], [-5.09, 3.6, 13.06], [-5.65, 9.25, 14.53], [-1.82, 4.76, 14.61], [-5.76, 16.42, 14.62], [0.78, 11.27, 14.74], [-4.91, 6.94, 14.83], [-1.64, 11.57, 14.83], [-4.06, 11.86, 14.92], [-7.33, 6.72, 15.05], [-7.99, 9.12, 15.06], [-4.17, 4.64, 15.13], [-1.45, 1.02, 16.61], [-0.9, 12.98, 16.68], [-4.17, 14.77, 16.7], [-2.23, 10.21, 16.77], [-5.09, 17.09, 16.84], [1.45, 12.46, 16.84], [-9.27, 8.24, 16.91], [-4.31, 7.94, 16.98], [2.72, 10.42, 17.0], [-8.37, 5.92, 17.07], [-4.06, 4.56, 18.54], [-1.82, 11.7, 18.61], [-1.04, 2.27, 18.63], [-7.1, 7.07, 18.75], [1.64, 9.25, 18.84], [-4.91, 13.88, 18.84], [0.55, 11.44, 18.93], [-5.5, 16.24, 19.05], [-4.72, 6.81, 19.07], [-2.49, 13.95, 19.14], [-4.74, 3.36, 20.62], [-9.25, 8.08, 20.7], [-2.19, 10.5, 20.75], [2.69, 10.28, 20.75], [-1.5, 1.4, 20.8], [-8.01, 6.04, 20.84], [-4.3, 8.25, 20.94], [-2.4, 3.75, 21.06], [-5.66, 5.57, 20.99], [-11.62, 8.33, 20.98], [-2.33, 13.86, 22.72], [1.38, 9.32, 22.51], [0.7, 11.7, 22.58], [-2.63, 6.63, 22.95], [-1.64, 11.46, 22.89], [-5.01, 6.91, 22.86], [-7.35, 7.19, 22.94], [-0.86, 2.02, 23.06], [-4.86, 13.77, 22.85], [-1.02, 9.14, 23.28], [-1.37, 14.81, 24.59], [-4.22, 8.67, 25.26], [2.47, 10.11, 24.34], [-5.65, 5.15, 24.17], [1.53, 12.3, 24.73], [-4.85, 17.23, 24.72], [-2.56, 3.1, 25.27], [-0.77, 11.93, 25.28], [-9.21, 7.35, 25.35], [4.63, 10.06, 24.7], [-7.73, 9.58, 39.39], [-8.95, 13.04, 39.39], [-10.52, 10.53, 37.7], [-9.44, 7.44, 37.89], [-8.89, 12.83, 36.02], [-7.8, 9.77, 36.02], [-9.44, 7.44, 34.35], [-10.53, 10.53, 34.35], [-7.8, 9.75, 32.59], [-8.89, 12.84, 32.6], [-10.54, 10.56, 30.96], [-9.43, 7.47, 30.97], [-8.87, 12.9, 28.99], [-7.9, 9.77, 29.19], [-9.38, 7.33, 27.62], [-10.53, 10.35, 27.45], [-1.19, 4.95, 39.39], [-2.41, 8.41, 39.39], [-3.98, 5.9, 37.7], [-2.89, 2.82, 37.89], [-2.34, 8.2, 36.02], [-1.26, 5.15, 36.02], [-2.89, 2.82, 34.35], [-3.98, 5.9, 34.35], [-1.26, 5.13, 32.59], [-2.35, 8.21, 32.6], [-3.93, 5.94, 30.92], [-2.86, 2.86, 30.95], [-2.2, 8.36, 28.97], [-1.21, 5.57, 28.86], [-2.67, 3.06, 27.58], [-4.15, 5.85, 27.33], [-3.37, 11.12, 39.39], [-4.59, 14.58, 39.39], [-6.16, 12.07, 37.7], [-5.07, 8.99, 37.89], [-4.53, 14.37, 36.02], [-3.44, 11.32, 36.02], [-5.07, 8.99, 34.35], [-6.17, 12.07, 34.35], [-3.44, 11.3, 32.59], [-4.53, 14.38, 32.6], [-6.2, 12.06, 30.93], [-5.02, 9.01, 30.94], [-4.8, 14.54, 29.22], [-3.77, 11.83, 28.5], [-5.05, 8.9, 27.62], [-6.52, 12.06, 27.46], [3.17, 6.49, 39.39], [1.95, 9.95, 39.39], [0.38, 7.45, 37.7], [1.47, 4.36, 37.89], [2.02, 9.75, 36.02], [3.1, 6.69, 36.02], [1.47, 4.36, 34.35], [0.38, 7.45, 34.35], [3.11, 6.67, 32.59], [2.02, 9.75, 32.6], [0.41, 7.5, 30.95], [1.43, 4.41, 30.85], [1.9, 9.89, 29.07], [2.99, 6.78, 28.93], [1.46, 4.12, 27.35], [0.48, 7.77, 27.39], [0.99, 12.66, 39.39], [-6.77, 6.87, 39.39], [-1.8, 13.62, 37.7], [-0.71, 10.53, 37.89], [-6.71, 6.66, 36.02], [0.92, 12.86, 36.02], [-0.71, 10.53, 34.35], [-1.8, 13.62, 34.35], [0.93, 12.84, 32.59], [-6.71, 6.67, 32.6], [-1.81, 13.61, 30.86], [-0.81, 10.52, 30.85], [-6.6, 6.49, 29.0], [0.98, 12.97, 28.98], [-0.93, 11.0, 27.31], [-4.56, 13.91, 26.22], [-5.55, 17.29, 39.39], [-0.23, 2.24, 39.39], [4.75, 8.99, 37.7], [-7.25, 15.16, 37.89], [-0.16, 2.03, 36.02], [-5.62, 17.48, 36.02], [-7.26, 15.16, 34.35], [4.74, 8.99, 34.35], [-5.62, 17.47, 32.59], [-0.17, 2.04, 32.6], [4.72, 8.97, 31.01], [-7.41, 15.11, 30.73], [-0.1, 1.96, 29.18], [-5.75, 17.57, 28.93], [-7.65, 15.61, 26.65], [4.54, 9.19, 27.81]], "relaxed_positions_A": [[0.89, 4.56, 6.69], [-8.38, 9.53, 6.75], [-8.99, 11.76, 6.76], [-5.97, 15.66, 6.89], [1.66, 2.4, 6.98], [-8.14, 16.24, 6.95], [2.65, 7.5, 6.97], [-3.93, 11.38, 7.23], [-1.37, 4.48, 7.14], [-10.52, 9.3, 7.3], [1.82, 5.77, 8.47], [5.63, 8.33, 8.63], [-7.46, 10.19, 8.72], [-8.76, 14.92, 8.67], [-8.34, 12.53, 8.85], [-1.8, 7.83, 8.76], [-5.96, 12.87, 8.95], [2.26, 3.37, 9.0], [-0.55, 5.78, 8.95], [-5.06, 10.57, 9.06], [-0.79, 9.17, 10.55], [4.72, 7.08, 10.65], [2.24, 6.9, 10.61], [-0.53, 2.46, 10.77], [-1.62, 4.64, 10.85], [-8.19, 9.26, 10.85], [-5.99, 16.07, 10.9], [-8.78, 11.61, 11.06], [-11.26, 11.44, 11.06], [-5.75, 9.31, 11.14], [-1.45, 7.97, 12.6], [-5.99, 12.71, 12.67], [-8.77, 15.2, 12.69], [-0.55, 5.64, 12.76], [1.82, 6.05, 12.83], [-4.72, 10.68, 12.83], [2.23, 3.67, 12.9], [0.9, 8.36, 12.97], [-12.19, 10.16, 12.99], [-8.37, 12.86, 13.06], [4.17, 9.25, 14.53], [-5.09, 14.01, 14.61], [-2.49, 7.17, 14.62], [-9.03, 11.27, 14.74], [4.91, 6.94, 14.83], [1.64, 2.31, 14.83], [-0.78, 2.61, 14.92], [2.49, 6.72, 15.05], [1.82, 9.12, 15.06], [-7.44, 13.89, 15.13], [-4.72, 10.28, 16.61], [2.38, 3.73, 16.68], [-0.9, 5.52, 16.7], [-12.05, 10.21, 16.77], [-1.82, 7.83, 16.84], [-8.37, 12.46, 16.84], [0.55, 8.24, 16.91], [5.5, 7.94, 16.98], [-7.1, 10.42, 17.0], [1.45, 5.92, 17.07], [-7.33, 13.81, 18.54], [1.45, 2.45, 18.61], [-4.31, 11.53, 18.63], [2.72, 7.07, 18.75], [-8.18, 9.25, 18.84], [-1.64, 4.63, 18.84], [-9.26, 11.44, 18.93], [-2.23, 6.98, 19.05], [-7.99, 16.06, 19.07], [0.78, 4.7, 19.14], [-7.96, 12.61, 20.76], [0.5, 8.04, 20.66], [0.98, 1.42, 20.74], [-7.1, 10.24, 20.81], [-4.74, 10.61, 20.78], [1.83, 6.03, 20.8], [5.55, 8.27, 20.99], [-5.53, 12.92, 20.87], [-8.96, 14.77, 20.91], [-1.87, 8.14, 21.14], [0.79, 4.73, 22.6], [-8.37, 9.36, 22.69], [-9.27, 11.73, 22.61], [-5.43, 16.03, 22.76], [1.53, 2.41, 22.9], [-8.01, 15.88, 22.87], [2.62, 7.25, 22.84], [-4.07, 11.38, 22.96], [-1.51, 4.43, 23.31], [-10.78, 9.39, 23.12], [1.73, 5.95, 24.51], [-7.23, 17.2, 24.89], [-7.08, 10.6, 24.22], [-8.94, 14.9, 25.0], [-8.47, 12.54, 24.65], [-1.94, 7.71, 24.96], [-7.21, 13.66, 23.05], [2.06, 3.68, 25.1], [-0.58, 5.9, 24.85], [-5.0, 10.69, 24.87], [-2.38, 13.82, 6.69], [1.44, 9.53, 6.75], [0.83, 11.76, 6.76], [-2.7, 6.4, 6.89], [-1.61, 11.65, 6.98], [-4.87, 6.99, 6.95], [-7.16, 7.5, 6.97], [-0.66, 2.12, 7.23], [-4.64, 13.73, 7.14], [-0.7, 9.3, 7.3], [-8.0, 5.77, 8.47], [-4.19, 8.33, 8.63], [2.36, 10.19, 8.72], [-5.49, 5.66, 8.67], [1.48, 12.53, 8.85], [-5.07, 17.08, 8.76], [-2.69, 3.61, 8.95], [-1.01, 12.62, 9.0], [-3.82, 15.03, 8.95], [-1.79, 1.32, 9.06], [-10.6, 9.17, 10.55], [-5.09, 7.08, 10.65], [-7.58, 6.9, 10.61], [-3.8, 11.71, 10.77], [-4.89, 13.89, 10.85], [1.63, 9.26, 10.85], [-2.72, 6.81, 10.9], [1.04, 11.61, 11.06], [-1.45, 11.44, 11.06], [4.07, 9.31, 11.14], [-11.27, 7.97, 12.6], [-2.72, 3.46, 12.67], [-5.5, 5.95, 12.69], [-3.82, 14.9, 12.76], [-7.99, 6.05, 12.83], [-1.45, 1.42, 12.83], [-1.04, 12.93, 12.9], [-8.92, 8.36, 12.97], [-2.38, 10.16, 12.99], [-5.09, 3.6, 13.06], [-5.65, 9.25, 14.53], [-1.82, 4.76, 14.61], [-5.76, 16.42, 14.62], [0.78, 11.27, 14.74], [-4.91, 6.94, 14.83], [-1.64, 11.57, 14.83], [-4.06, 11.86, 14.92], [-7.33, 6.72, 15.05], [-7.99, 9.12, 15.06], [-4.17, 4.64, 15.13], [-1.45, 1.02, 16.61], [-0.9, 12.98, 16.68], [-4.17, 14.77, 16.7], [-2.23, 10.21, 16.77], [-5.09, 17.09, 16.84], [1.45, 12.46, 16.84], [-9.27, 8.24, 16.91], [-4.31, 7.94, 16.98], [2.72, 10.42, 17.0], [-8.37, 5.92, 17.07], [-4.06, 4.56, 18.54], [-1.82, 11.7, 18.61], [-1.04, 2.27, 18.63], [-7.1, 7.07, 18.75], [1.64, 9.25, 18.84], [-4.91, 13.88, 18.84], [0.55, 11.44, 18.93], [-5.5, 16.24, 19.05], [-4.72, 6.81, 19.07], [-2.49, 13.95, 19.14], [-4.73, 3.36, 20.63], [-9.25, 8.09, 20.71], [-2.19, 10.51, 20.75], [2.69, 10.27, 20.75], [-1.49, 1.41, 20.83], [-7.99, 6.05, 20.86], [-4.29, 8.26, 20.95], [-2.39, 3.75, 21.06], [-5.66, 5.56, 20.99], [-11.62, 8.33, 21.01], [-2.33, 13.87, 22.71], [1.38, 9.33, 22.54], [0.7, 11.71, 22.59], [-2.61, 6.6, 22.96], [-1.64, 11.48, 22.9], [-4.99, 6.95, 22.93], [-7.34, 7.21, 22.93], [-0.84, 2.02, 23.08], [-4.87, 13.77, 22.86], [-1.03, 9.14, 23.29], [-1.36, 14.82, 24.61], [-4.3, 8.53, 25.07], [2.5, 10.15, 24.34], [-5.65, 5.17, 24.23], [1.52, 12.31, 24.76], [-4.85, 17.24, 24.74], [-2.56, 3.12, 25.27], [-0.81, 11.97, 25.26], [-9.18, 7.4, 25.38], [4.65, 10.07, 24.74], [-7.81, 9.61, 39.44], [-9.03, 13.07, 39.44], [-10.6, 10.56, 37.75], [-9.51, 7.47, 37.94], [-8.97, 12.86, 36.07], [-7.88, 9.8, 36.07], [-9.52, 7.47, 34.4], [-10.61, 10.56, 34.4], [-7.88, 9.78, 32.64], [-8.97, 12.87, 32.65], [-10.61, 10.55, 30.98], [-9.47, 7.48, 31.02], [-8.91, 12.85, 28.95], [-7.91, 9.73, 29.23], [-9.44, 7.3, 27.63], [-10.63, 10.29, 27.54], [-1.27, 4.98, 39.44], [-2.49, 8.44, 39.44], [-4.06, 5.93, 37.75], [-2.97, 2.85, 37.94], [-2.42, 8.24, 36.07], [-1.34, 5.18, 36.07], [-2.97, 2.85, 34.4], [-4.06, 5.93, 34.4], [-1.33, 5.16, 32.64], [-2.43, 8.24, 32.65], [-4.01, 5.96, 30.99], [-2.94, 2.88, 31.0], [-2.29, 8.3, 28.93], [-1.21, 5.44, 29.01], [-2.69, 3.06, 27.57], [-4.04, 5.88, 27.54], [-3.45, 11.15, 39.44], [-4.67, 14.61, 39.44], [-6.24, 12.1, 37.75], [-5.15, 9.02, 37.94], [-4.6, 14.4, 36.07], [-3.52, 11.35, 36.07], [-5.15, 9.02, 34.4], [-6.24, 12.1, 34.4], [-3.52, 11.33, 32.64], [-4.61, 14.41, 32.65], [-6.3, 12.08, 31.05], [-5.06, 9.06, 30.89], [-4.78, 14.32, 29.14], [-3.69, 11.4, 29.03], [-5.17, 8.79, 27.55], [-6.39, 12.09, 27.58], [3.1, 6.52, 39.44], [1.87, 9.98, 39.44], [0.3, 7.48, 37.75], [1.39, 4.39, 37.94], [1.94, 9.78, 36.07], [3.02, 6.72, 36.07], [1.39, 4.39, 34.4], [0.3, 7.48, 34.4], [3.03, 6.7, 32.64], [1.94, 9.78, 32.65], [0.32, 7.51, 31.0], [1.39, 4.41, 30.87], [1.83, 9.92, 29.13], [2.96, 6.7, 28.98], [1.4, 4.04, 27.32], [0.49, 7.8, 27.46], [0.91, 12.69, 39.44], [-6.85, 6.9, 39.44], [-1.88, 13.65, 37.75], [-0.79, 10.56, 37.94], [-6.79, 6.69, 36.07], [0.84, 12.89, 36.07], [-0.79, 10.56, 34.4], [-1.88, 13.65, 34.4], [0.85, 12.87, 32.64], [-6.79, 6.7, 32.65], [-1.89, 13.63, 30.96], [-0.9, 10.54, 30.87], [-6.7, 6.5, 29.08], [0.91, 12.94, 29.01], [-0.99, 11.02, 27.3], [-4.58, 13.97, 26.18], [-5.63, 17.32, 39.44], [-0.31, 2.27, 39.44], [4.67, 9.02, 37.75], [-7.33, 15.19, 37.94], [-0.24, 2.07, 36.07], [-5.7, 17.52, 36.07], [-7.33, 15.19, 34.4], [4.66, 9.02, 34.4], [-5.7, 17.5, 32.64], [-0.25, 2.07, 32.65], [4.66, 9.0, 31.06], [-7.45, 15.12, 30.75], [-0.17, 1.91, 29.16], [-5.77, 17.44, 29.08], [-7.66, 15.62, 26.67], [4.43, 9.15, 27.86]], "largest_force_eV_per_A": 0.072}, "notes_on_the_results": {"warnings": ["The joined cell has rearranged, moving an atom of O in La₂O₃ by 2.4 Å and an atom of Sn in LaSn₃ by 3.0 Å, and another search could end elsewhere."]}, "run_times": ["structure search with the learned potential PET-MAD and D3 (296 atoms): 1,606 s on 16 vCPUs (AMD EPYC).", "r²SCAN+rVV10 potentials and edges of a bulk crystal in our DFT code (40 atoms): 14 s on 16 vCPUs (AMD EPYC).", "HSE06 band edges of a bulk crystal in our DFT code (40 atoms): 18 s on 60 vCPUs (AMD EPYC).", "r²SCAN+rVV10 relaxation of a slab in our DFT code, 3 runs (296 atoms): 1,212 to 3,059 s each on 60 vCPUs (Intel Xeon).", "r²SCAN+rVV10 single point of a slab in our DFT code, 3 runs (296 atoms): 760 to 911 s each on 60 vCPUs (AMD EPYC, Intel Xeon).", "r²SCAN+rVV10 relaxation of a slab in our DFT code, 4 runs (96 to 200 atoms): 134 to 489 s each on 16 vCPUs (AMD EPYC, Intel Xeon).", "r²SCAN+rVV10 single point of a slab in our DFT code, 4 runs (96 to 200 atoms): 142 to 718 s each on 16 vCPUs (AMD EPYC, Intel Xeon).", "r²SCAN+rVV10 relaxation of a slab in our DFT code (296 atoms): 4,292 s on 60 vCPUs (AMD EPYC)."]}